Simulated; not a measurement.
{"material": "F-43m AlP(110) on Pnma GdAlO₃(001)", "family": "junctions of semiconductors and insulators", "design": {"substrate": "GdAlO3", "film": "AlP", "fit": 1}, "method": "One abrupt interface between two stoichiometric slabs in vacuum, at 0 K, with the film strained to the substrate. Indices are on the axes of each space group's standard setting. Each crystal was relaxed beforehand in r²SCAN+rVV10 in VASP. The learned potential PET-MAD ranked its faces and endings, and with D3 chose the arrangement, and but for magnetic metals and some other magnets set the film's thinning and inner displacements and each slab's far face, which DFT holds as they are. r²SCAN+rVV10 in our DFT code (PAW, 480 eV, dipole correction) relaxed up to 6 Å on each side of the interface, and the same atoms of each slab alone, for up to three pairs of endings. The values are those of the pair with the highest work of separation less the cost of its two cuts, which is the potential's less what the bare slabs gain in DFT. Band edges are those of the unstrained bulk crystals in HSE06, plus any spin–orbit shift from r²SCAN in VASP, lined up by the atoms' potentials in each slab's middle, and followed to the interface along any field there.", "check_against_measurements": {"summary": "The valence offsets were compared with published measurements on 103 pairs, whatever face was measured, and the conduction offsets on 40, many of them derived from measured gaps. They were 0.91 and 0.93 eV off (root mean square). Half of the valence offsets were within 0.38 eV, but 19 missed by over 1 eV, and the worst by 3.9 eV. Sorted afterwards, those with a face that is said to be made neutral by a partly filled plane, or with a warning of a field, did no better than predicting no change, and those with a gap of over 6 eV were about 1.2 eV off. The work and the dipole are unchecked. About a fifth of the library was added after this comparison: most of its magnets, ordered alloys and semimetals, every crystal of over 24 atoms, and those with Pr, Nd or a noble gas.", "properties": {"valence offset": {"bar": "missed, with a mean error in a change of 0.92 eV, against a bar of 0.35 and 1.76 for predicting no change", "least_change_taken_as_resolved": "0.95 eV"}, "conduction offset": {"bar": "missed, with a mean error in a change of 0.70 eV, against a bar of 0.35 and 1.42 for predicting no change", "least_change_taken_as_resolved": "0.95 eV"}}}, "known_limit": "Where our DFT code holds a lanthanide's 4f shell in the core, it uses pslibrary's PAW files with an added f projector. That projector was set by agreement with VASP, so a repeat in VASP isn't wholly independent. Our DFT code often warns that a k-mesh, which is shifted off Γ, lacks the crystal's symmetry. For 107 bulk crystals with that warning, the HSE06 gaps were within 0.1 eV of VASP's. Its effect on the slabs is untested.", "warnings": ["The 4f electrons of Gd are held in the core, as for a trivalent atom, by pslibrary's PAW files with an added f projector that was set by agreement with VASP.", "Nothing tests how far the two crystals would react in time, or whether this interface could be grown. Other faces, endings or oxygen contents can give very different values."], "substrate": {"formula": "GdAlO3", "space_group": "Pnma", "lattice_lengths_A": [5.278, 7.403, 5.214], "face": "(001)", "cells_in_the_ending": 1, "outer_planes_before_relaxing": "O₂, O at 0.7 Å, Gd₂Al₂ at 1.1 Å, O at 1.5 Å", "on_the_relaxed_bare_face": "each element's outermost atom lies at a depth of 0.0 Å for O, 0.8 Å for Gd and 1.0 Å for Al", "hse06_gap_eV": 6.84, "r2scan_rvv10_gap_without_spin_orbit_coupling_eV": 5.81, "spin_orbit_coupling_included": true, "bare_ionisation_energy_eV": 7.67, "bare_electron_affinity_eV": 0.83}, "film": {"formula": "AlP", "space_group": "F-43m", "lattice_lengths_A": [5.464, 5.464, 5.464], "face": "(110)", "cells_in_the_ending": 1, "outer_planes_before_relaxing": "AlP, AlP at 1.9 Å", "on_the_relaxed_bare_face": "each element's outermost atom lies at a depth of 0.0 Å for P and 0.6 Å for Al", "note": "The lattice lengths are the unstrained crystal's, and the bare levels the strained film's.", "hse06_gap_eV": 2.27, "r2scan_rvv10_gap_without_spin_orbit_coupling_eV": 1.86, "spin_orbit_coupling_included": false, "bare_ionisation_energy_eV": 6.07, "bare_electron_affinity_eV": 3.8}, "fit": "2 cells of AlP(110) on 1 of GdAlO₃(001), with [001] along [100], in 39.1 Å² and 110 atoms; the film is strained by −3.4% and −4.2% in the plane and +2.5% along its normal", "values": {"valence_offset_eV": 3.17, "conduction_offset_eV": -1.4, "work_of_separation_J_per_m2": 2.12, "shortest_distance_across_A": 1.8, "interface_dipole_eV": 1.57, "alignment": "straddling (type I), with the lower conduction edge in AlP and the higher valence edge in AlP"}, "standard_errors": {}, "definitions": {"valence_offset_eV": "The film's valence edge less the substrate's.", "conduction_offset_eV": "The film's conduction edge less the substrate's.", "work_of_separation_J_per_m2": "The energy to part the interface into two relaxed slabs, with the film still strained.", "shortest_distance_across_A": "The shortest distance between an atom of the substrate and one of the film.", "interface_dipole_eV": "How far joining raises the film's levels against the substrate's, from where a common vacuum level puts them."}, "search": ["the learned potential PET-MAD, with D3's dispersion, relaxed 32 placings of 2 pairs of endings, and has a work of separation of 2.12 J/m² for this one", "GdAlO₃ ends, before relaxing and in one cell of its face, in O₂, O at 0.7 Å, Gd₂Al₂ at 1.1 Å, O at 1.5 Å", "AlP ends, before relaxing and in one cell of its face, in AlP, AlP at 1.9 Å", "the potential has no spin, and was given Y in place of Gd"], "other_endings": ["in the same DFT with GdAlO₃ ending in O, O at 0.4 Å, O at 1.1 Å, Gd₂Al₂ at 1.5 Å (the cut goes through a plane of O₂, and leaves it partly filled, with O), which ranks 0.14 J/m² behind: valence offset +3.18 eV, conduction offset −1.39 eV, dipole +1.57 eV and work of separation 2.12 J/m², with a bare ionisation energy of 7.68 eV for GdAlO₃ and Al–O nearest across (its joined cell's furthest atom, of O, moved 2.56 Å; less sure, for a rearranged joined cell and a rearranged bare slab)"], "bonding": "shortest distance across 1.80 Å (Al–O, the film's atom first); contacts within 1.17 times their covalent radii and 0.7 Å of both atoms' shortest: Al–O 5.1 per nm² at 1.80 Å, P–Gd 5.1 per nm² at 2.79–2.81 Å", "structure": {"cell_A": [[5.278, 0.0, 0.0], [0.0, 7.403, 0.0], [0.0, 0.0, 50.4]], "symbols": "O O O Gd Al Al Gd O O O O O O Gd Al Al Gd O O O O O O Gd Al Al Gd O O O O O O Gd Al Al Gd O O O O O O Gd Al Al Gd O O O O O O Gd Al Al Gd O O O O O O Gd Al Al Gd O O O Al P Al P Al P Al P Al P Al P Al P Al P Al P Al P Al P Al P Al P Al P Al P Al P Al P Al P Al P Al P", "substrate_atoms": 70, "positions_from_the_learned_potential_A": [[1.69, 3.58, 6.66], [1.69, 0.13, 6.66], [5.28, 5.55, 7.2], [2.72, 1.85, 7.49], [0.14, 7.35, 7.63], [0.14, 3.75, 7.63], [2.41, 5.55, 7.46], [5.06, 1.85, 7.7], [3.75, 3.98, 8.59], [3.76, 7.12, 8.59], [1.06, 3.98, 9.17], [1.07, 7.12, 9.17], [2.49, 1.85, 9.7], [4.99, 5.55, 10.06], [2.64, 0.0, 10.13], [2.64, 3.7, 10.13], [0.23, 1.85, 10.2], [2.77, 5.55, 10.56], [4.16, 3.37, 11.22], [4.16, 0.33, 11.22], [1.55, 3.38, 11.67], [1.55, 0.32, 11.67], [0.08, 5.55, 12.33], [2.85, 1.85, 12.68], [0.0, 0.0, 12.73], [0.0, 3.7, 12.73], [2.42, 5.55, 12.78], [5.2, 1.85, 13.12], [3.77, 4.0, 13.84], [3.77, 7.1, 13.84], [1.13, 4.0, 14.22], [1.13, 7.1, 14.22], [2.56, 1.85, 14.94], [5.06, 5.55, 15.28], [2.64, 0.0, 15.33], [2.64, 3.7, 15.33], [0.22, 1.85, 15.38], [2.72, 5.55, 15.73], [4.15, 3.4, 16.45], [4.15, 0.3, 16.45], [1.51, 3.4, 16.82], [1.51, 0.3, 16.82], [0.08, 5.55, 17.54], [2.85, 1.85, 17.89], [0.0, 0.0, 17.94], [0.0, 3.7, 17.94], [2.42, 5.55, 17.99], [5.2, 1.85, 18.34], [3.72, 4.0, 18.99], [3.72, 7.11, 18.99], [1.1, 3.99, 19.47], [1.1, 7.12, 19.47], [2.53, 1.85, 20.19], [5.03, 5.55, 20.43], [2.66, 7.39, 20.52], [2.66, 3.71, 20.52], [0.26, 1.85, 20.6], [2.74, 5.55, 20.87], [4.25, 3.52, 21.49], [4.25, 0.18, 21.49], [1.67, 3.48, 22.19], [1.67, 0.22, 22.19], [0.21, 5.55, 22.73], [2.94, 1.85, 23.17], [0.0, 0.01, 23.0], [0.0, 3.69, 23.0], [2.6, 5.55, 23.1], [5.19, 1.85, 23.15], [3.88, 3.89, 24.15], [3.88, 7.21, 24.15], [0.22, 5.55, 43.09], [4.36, 3.7, 43.74], [3.28, 3.7, 41.64], [1.9, 5.55, 41.51], [0.61, 5.55, 39.54], [4.51, 3.7, 39.59], [3.27, 3.7, 37.59], [1.9, 5.55, 37.59], [0.64, 5.55, 35.61], [4.54, 3.7, 35.61], [3.27, 3.7, 33.63], [1.9, 5.55, 33.63], [0.64, 5.55, 31.66], [4.54, 3.7, 31.65], [3.27, 3.69, 29.68], [1.91, 5.55, 29.7], [0.62, 5.55, 27.75], [4.54, 3.7, 27.72], [3.2, 3.78, 25.82], [1.7, 5.55, 25.72], [0.22, 1.85, 43.09], [4.36, 0.0, 43.74], [3.28, 0.0, 41.64], [1.9, 1.85, 41.51], [0.61, 1.85, 39.54], [4.51, 0.0, 39.59], [3.27, 7.4, 37.59], [1.9, 1.85, 37.59], [0.64, 1.85, 35.61], [4.54, 0.0, 35.61], [3.27, 7.4, 33.63], [1.9, 1.85, 33.63], [0.64, 1.85, 31.66], [4.54, 0.0, 31.65], [3.27, 0.01, 29.68], [1.88, 1.85, 29.67], [0.65, 1.85, 27.67], [4.54, 0.0, 27.72], [3.2, 7.33, 25.82], [1.89, 1.85, 25.7]], "relaxed_positions_A": [[1.69, 3.58, 6.66], [1.69, 0.13, 6.66], [5.28, 5.55, 7.2], [2.72, 1.85, 7.49], [0.14, 7.35, 7.63], [0.14, 3.75, 7.63], [2.41, 5.55, 7.46], [5.06, 1.85, 7.7], [3.75, 3.98, 8.59], [3.76, 7.12, 8.59], [1.06, 3.98, 9.17], [1.07, 7.12, 9.17], [2.49, 1.85, 9.7], [4.99, 5.55, 10.06], [2.64, 0.0, 10.13], [2.64, 3.7, 10.13], [0.23, 1.85, 10.2], [2.77, 5.55, 10.56], [4.16, 3.37, 11.22], [4.16, 0.33, 11.22], [1.55, 3.38, 11.67], [1.55, 0.32, 11.67], [0.08, 5.55, 12.33], [2.85, 1.85, 12.68], [0.0, 0.0, 12.73], [0.0, 3.7, 12.73], [2.42, 5.55, 12.78], [5.2, 1.85, 13.12], [3.77, 4.0, 13.84], [3.77, 7.1, 13.84], [1.13, 4.0, 14.22], [1.13, 7.1, 14.22], [2.56, 1.85, 14.94], [5.06, 5.55, 15.28], [2.64, 0.0, 15.33], [2.64, 3.7, 15.33], [0.22, 1.85, 15.38], [2.72, 5.55, 15.73], [4.15, 3.4, 16.45], [4.15, 0.3, 16.45], [1.51, 3.4, 16.82], [1.51, 0.3, 16.82], [0.08, 5.55, 17.54], [2.85, 1.85, 17.89], [0.0, 0.0, 17.94], [0.0, 3.7, 17.94], [2.42, 5.55, 17.99], [5.2, 1.85, 18.34], [3.75, 3.98, 19.01], [3.75, 7.12, 19.01], [1.12, 3.96, 19.45], [1.12, 7.14, 19.45], [2.56, 1.85, 20.24], [5.07, 5.55, 20.47], [2.65, 7.39, 20.53], [2.65, 3.72, 20.53], [0.24, 1.85, 20.63], [2.71, 5.55, 20.83], [4.2, 3.54, 21.56], [4.2, 0.16, 21.56], [1.63, 3.52, 22.17], [1.63, 0.18, 22.17], [0.11, 5.55, 22.79], [2.92, 1.85, 23.18], [0.0, 0.01, 23.06], [0.0, 3.69, 23.06], [2.71, 5.55, 23.13], [5.24, 1.85, 23.15], [3.89, 3.84, 24.22], [3.89, 7.27, 24.22], [0.2, 5.55, 43.2], [4.34, 3.7, 43.85], [3.27, 3.7, 41.74], [1.88, 5.55, 41.61], [0.6, 5.55, 39.64], [4.49, 3.7, 39.7], [3.26, 3.7, 37.7], [1.88, 5.55, 37.7], [0.62, 5.55, 35.72], [4.52, 3.7, 35.72], [3.26, 3.7, 33.74], [1.88, 5.55, 33.74], [0.62, 5.55, 31.76], [4.52, 3.7, 31.76], [3.26, 3.69, 29.78], [1.89, 5.55, 29.78], [0.61, 5.55, 27.81], [4.52, 3.7, 27.79], [3.18, 3.76, 25.88], [1.68, 5.55, 25.74], [0.2, 1.85, 43.2], [4.34, 0.0, 43.85], [3.27, 0.0, 41.74], [1.88, 1.85, 41.61], [0.6, 1.85, 39.64], [4.49, 0.0, 39.7], [3.26, 7.4, 37.7], [1.88, 1.85, 37.7], [0.62, 1.85, 35.72], [4.52, 0.0, 35.72], [3.26, 7.4, 33.74], [1.88, 1.85, 33.74], [0.62, 1.85, 31.76], [4.52, 0.0, 31.76], [3.26, 0.01, 29.78], [1.86, 1.85, 29.76], [0.63, 1.85, 27.75], [4.52, -0.0, 27.79], [3.18, 7.35, 25.88], [1.83, 1.85, 25.75]], "largest_force_eV_per_A": 0.041}, "run_times": ["structure search with the learned potential PET-MAD and D3 (110 atoms): 190 s on 16 vCPUs (AMD EPYC).", "r²SCAN+rVV10 potentials and edges of a bulk crystal in our DFT code (20 atoms): 5 s on 16 vCPUs (AMD EPYC).", "HSE06 band edges of a bulk crystal in our DFT code (20 atoms): 28 s on 16 vCPUs (AMD EPYC).", "r²SCAN+rVV10 potentials and edges of a bulk crystal in our DFT code (2 atoms): 12 s on 16 vCPUs (AMD EPYC).", "HSE06 band edges of a bulk crystal in our DFT code (2 atoms): 4 s on 16 vCPUs (AMD EPYC).", "r²SCAN+rVV10 relaxation of a slab in our DFT code, 4 runs (70 to 110 atoms): 176 to 386 s each on 16 vCPUs (AMD EPYC).", "r²SCAN+rVV10 single point of a slab in our DFT code, 4 runs (70 to 110 atoms): 36 to 130 s each on 16 vCPUs (AMD EPYC).", "r²SCAN+rVV10 relaxation of a slab in our DFT code (40 atoms): 22 s on 16 vCPUs (AMD EPYC).", "r²SCAN+rVV10 single point of a slab in our DFT code (40 atoms): 10 s on 16 vCPUs (AMD EPYC)."]}